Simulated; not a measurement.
{"formula": "Cs2EuV4O12", "space_group": "P4/mmm", "property": "magnetic ground state among collinear orders", "method": {"name": "r²SCAN", "program": "dft", "known_error": "On compounds whose moments are Eu's in our tests, it told rightly whether a magnet has a net moment or is an antiferromagnet in 40 of 65, gave a net moment to 25 of the 51 antiferromagnets, and gave moments to all 6 that have no magnetic order. Its competing phases and elements may have used any of our builds. Put on one zero, their energies agreed within 0.13 meV per atom in nine of ten, but about one magnetic run in fifty ended in another state."}, "notes": ["The moments are spins alone, and a site's is that within a sphere whose radius is about 0.4 of its atom's shortest bond.", "The polarisation is averaged over about 0.1 eV.", "r²SCAN can make the volume of a compound of divalent Eu 5% too small.", "r²SCAN can choose the wrong magnetic order in a metal."], "caution": "Some of these results are doubtful; see the notes after them.", "structure": {"cell": {"a": 7.825, "c": 5.572}, "sites": [["Cs", "2e", 0, 0.5, 0.5], ["Eu", "1b", 0, 0, 0.5], ["V", "4j", 0.2737, 0.2737, 0], ["O", "4n", 0.237, 0.5, 0], ["O", "8r", 0.1893, 0.1893, 0.244]], "relaxed_in": "r²SCAN", "starting_structure": "a guess, made by putting other elements into another crystal's structure, and relaxing or resizing it with learned potentials"}, "values": {"magnetic_order": "ferromagnetic", "kind_of_order_is_decided_in_this_method": true, "net_moment_μB_per_formula_unit": 7.0, "magnetisation_T": 0.24, "site_moments_μB": {"Eu": 6.49, "V": 0.08}, "spin_polarisation_at_fermi_level_percent": 98, "whole_band_gap_of_the_insulating_spin_eV": 3.09, "list_of_orders": [{"order": "parallel spins", "energy_meV_per_magnetic_atom": 0}, {"order": "spins opposed in none of the Eu–Eu pairs at 5.57 Å and 3/4 at 7.83 Å", "energy_meV_per_magnetic_atom": 5.9}, {"order": "spins opposed in none of the Eu–Eu pairs at 5.57 Å and half at 7.83 Å", "energy_meV_per_magnetic_atom": 9.6}, {"order": "spins opposed in none of the Eu–Eu pairs at 5.57 Å and all at 7.83 Å", "energy_meV_per_magnetic_atom": 9.9}, {"order": "spins opposed in all of the Eu–Eu pairs at 5.57 Å and all at 7.83 Å", "energy_meV_per_magnetic_atom": 11.1}]}, "ground_state": {"method": "r²SCAN", "program": "dft", "energy_above_hull_meV_per_atom": 14}, "notes_on_the_results": {"notes": ["By their coarse meshes of k-points, the list's energies can be several meV off.", "This is the lowest state found from 15 collinear starts. The list's distances and energies, per Eu, are from rougher runs with fewer k-points, on the structure relaxed from parallel spins. An order that turns over less often, as with two layers up and two down, or unevenly, as with one spin in four, lies closer to parallel spins, at 0 meV per Eu in the rougher runs, but isn't counted as the best other state. The list leaves out further states, from +12.7 up.", "It is a half-metal, with its gap in the minority spin. r²SCAN puts europium's filled 4f states too high, which often closes a gap, and then makes its magnetic order and spin polarisation unreliable. In that functional the crystal's electrons nearly fill whole bands, so the real one may well be a semiconductor."]}}